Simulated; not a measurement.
{"formula": "AgTeSeCl", "space_group": "P2_1/c", "property": "Bader charges", "method": {"name": "r²SCAN+rVV10, with Bader's analysis of the density", "program": "our DFT code", "known_error": "In our tests on over 100 crystals, our DFT code's and VASP's mean charges of an element differed by 0.01 e in the median, and by about 0.3 e at most, in perchlorates, where our DFT code's match a calculation with all the electrons."}, "notes": ["A Bader charge is not an oxidation state: in a salt it's usually smaller, and in an alloy it also counts how the atoms share the space.", "Our own script averages the atoms' charges, and gives any maximum of the density on a bond between two like atoms of a non-metal or metalloid to those atoms.", "The values leave out spin–orbit coupling.", "The remaining notes are on the crystal's structure and ground state.", "r²SCAN+rVV10 puts Cu's and Ag's filled d levels too high, so such a compound's gap is typically 0.6 to 1.1 eV too narrow, and can close."], "structure": {"cell": {"a": 8.58, "b": 4.636, "c": 12.366, "beta": 118.49}, "sites": [["Ag", "4e", 0.1894, 0.1011, 0.2506], ["Te", "4e", 0.287, -0.0147, 0.6352], ["Se", "4e", 0.45, 0.7138, 0.356], ["Cl", "4e", 0.0987, 0.1715, 0.9002]], "relaxed_in": "r²SCAN+rVV10", "starting_structure": "a guess, made by putting other elements into another crystal's structure, and relaxing or resizing it with learned potentials"}, "values": {"mean_charges_e": {"Ag": 0.41, "Te": 0.54, "Se": -0.32, "Cl": -0.62}, "mean_basin_volumes_Å3": {"Ag": 21.6, "Te": 29.6, "Se": 28.7, "Cl": 28.2}}, "ground_state": {"method": "r²SCAN+rVV10", "program": "our DFT code", "energy_above_hull_meV_per_atom": 0, "magnetic_order": "none"}, "run_times": {"this_property": ["Our DFT code, r²SCAN+rVV10 single point with Bader charges (16 atoms, 96 k-points): 28 s on 16 vCPUs (Intel Xeon)."]}}